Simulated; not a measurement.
{"formula": "Ti8PtCu3", "space_group": "P4/mmm", "property": "orbital make-up of the electronic states", "method": {"name": "r²SCAN, with Löwdin's projections of the states", "program": "our DFT code", "known_error": "In our tests on 61 crystals, our DFT code and VASP agreed within 0.05 eV on a centre and 1 point on a share nine times in ten, but another choice of orbitals often changes a share by 10 to 60% of itself, and typically moves a centre by 0.1 eV, or by 0.3 for an early metal's d and 0.7 for a metal's p."}, "notes": ["Our DFT code projects the states on free atoms' orbitals, made orthogonal by Löwdin's method, and our own script averages over energy, so counts and shares are approximate.", "A shell's centre is the mean energy of the middle 80% of its filled states, over all its element's atoms, and its marks are the means around their 10% and 90% points. Its count includes its share of the bonds, so a formally empty shell has one too.", "Energies are from the Fermi level, and states are counted down to −12 eV, or −17 for Ti 3d. A shell may have gaps between its marks, so its centre is a mean and needn't be a level. Weight in a distant band can pull a mark far out, and the centre too.", "Densities of states are of both spins, and are converged to about 5%, except beside narrow peaks and in dips. Those at the Fermi level are averaged over about 0.1 eV, so beside a steep edge they take in its tail.", "The rest of the states lies in shells that aren't named, such as most elements' outer s, or in no orbital, as between the atoms. Most metals' empty p shells aren't projected on, so their neighbours' counts and shares take in part of that weight.", "These states are calculated without spin–orbit coupling, which would split Pt 5d."], "structure": {"cell": {"a": 2.922, "c": 21.641}, "sites": [["Ti", "2g", 0, 0, 0.1734], ["Ti", "2g", 0, 0, 0.3328], ["Ti", "2h", 0.5, 0.5, 0.0853], ["Ti", "2h", 0.5, 0.5, 0.4204], ["Pt", "1a", 0, 0, 0], ["Cu", "1b", 0, 0, 0.5], ["Cu", "2h", 0.5, 0.5, 0.2524]], "relaxed_in": "r²SCAN", "starting_structure": "a guess, made by putting other elements into another crystal's structure, and relaxing or resizing it with learned potentials"}, "values": {"filled_shells": {"Ti 3d": {"electrons_per_atom": 2.9, "centre_eV": -1.46, "lower_mark_eV": -3.9, "upper_mark_eV": -0.5}, "Pt 5d": {"electrons_per_atom": 8.9, "centre_eV": -4.12, "lower_mark_eV": -5.5, "upper_mark_eV": -2.2}, "Cu 3d": {"electrons_per_atom": 9.7, "centre_eV": -3.53, "lower_mark_eV": -4.1, "upper_mark_eV": -2.5}}, "states_at_the_fermi_level_per_eV_per_atom": 0.42, "mean_states_per_eV_per_atom_in_ranges_from_the_fermi_level": {"−1.5 to 0 eV": 1.09, "−0.3 to 0 eV": 0.62, "0 to 0.3 eV": 0.52, "0 to 1.5 eV": 1.28}, "shares_at_the_fermi_level_percent": {"Ti 3d": 57, "Pt 5d": 6, "Cu 3d": 3, "the rest": 34}, "states_at_the_fermi_level_per_eV_per_atom_of_its_element": {"Ti 3d": 0.36, "Pt 5d": 0.29, "Cu 3d": 0.057}}, "ground_state": {"method": "r²SCAN", "program": "our DFT code", "energy_above_hull_meV_per_atom": 52, "magnetic_order": "none"}, "notes_on_the_results": {"notes": ["Within 1.5 eV of the Fermi level the density of states, per eV and atom and averaged over about 0.1 eV, is highest (2.18) at +1.30 eV. Within 1.5 eV of the Fermi level it is lowest (0.41) at +0.05 eV."]}, "run_times": {"this_property": ["Our DFT code, r²SCAN single point with density of states (12 atoms, 432 k-points, 1,452-point k-mesh for the density of states): 14 s on 16 vCPUs (AMD EPYC)."]}}